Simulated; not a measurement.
{"title": "Diffusion of Mg through IrO₂, as an interstitial", "series": ["Guests in IrO₂, between the sites", "Mg in conducting borides, oxides and phosphides, between the sites"], "method": "Plane-wave PAW DFT in our DFT code, in a neutral periodic cell of the ideal crystal, of fixed size, at 0 K, with no zero-point energy or spin–orbit coupling. The learned potential PET-MAD-S 1.6 proposed starting structures, and gives none of the values. r²SCAN relaxed them with quicker settings: a 2×2×2 k-mesh, a smearing of 0.2 eV, coarser grids, larger cores for a host's late metals, and plane waves that fade out around 390 eV. r²SCAN's energies are single points at those structures, on a 5×5×5 mesh (interpolated from a coarser one) with that cutoff at 570 eV and a search for lower electronic and magnetic states, and are extrapolated from a smearing of 0.1 eV to none. PBEsol, RPBE and optB86b-vdW gave single points on the coarse mesh, with spin only where r²SCAN has moments and with those structures stretched to each one's own lattice, and take r²SCAN's correction for the mesh.", "search": "The potential found 11 forms and tried 33 paths between them. r²SCAN then made 8 relaxations, screened the saddles that could matter by single points, and made 2 climbing-image elastic bands, from bent starts. No saddle's vibrations were calculated. The search lets the guest push out a host atom that stays near, but adds no other defect to the ideal crystal. This is diffusion through the perfect lattice, while in a real film grain boundaries are often much faster.", "definitions": "The migration barrier is the highest saddle of the lowest path found on which the guest can travel without end, over the defect's lowest form. The highest saddle over the guest's own element is the solution energy plus the barrier. The guest comes from hexagonal close-packed Mg. A relaxation volume is by how much the defect would swell the crystal at a fixed shape (which the bulk modulus also assumes), and directions are on the conventional cell's three axes.", "known_errors": "Interstitials' barriers in compounds haven't been checked against measurements. In tests, a final mesh 1.6 times as dense moved 9 barriers by 0.01 eV on average (0.4% of their size, and 0.03 eV at most), and 21 vacancies' formation energies by 0.03 eV on average (1.4% of their size, and 0.13 eV at most). Cells of twice the size moved 14 barriers by 0.09 eV on average (3.0% of their size, and 0.39 eV at most), and 12 vacancies' formation energies by 0.07 eV on average (2.3% of their size, and 0.29 eV at most). VASP in our DFT code's place moved 7 barriers by 0.01 eV on average (0.3% of their size, and 0.02 eV at most), and 4 vacancies' formation energies by 0.01 eV on average (0.3% of their size, and 0.02 eV at most). The search can miss a lower path or form. Of 53 routes that a test searched again, twice as hard and with other potentials, 4 ended with a saddle or a resting form over 0.1 eV lower, and 2 with one that much higher, by up to 23% of the barrier. ", "doubts": ["Some of these results are doubtful; see the notes after them."], "host": {"name": "IrO₂", "structure": "rutile", "space_group": "P4_2/mnm (136)", "r²SCAN lattice constants, Å": [4.488, 4.488, 3.161], "r²SCAN bulk modulus, GPa": 305, "supercell": "144 sites, at least 12.69 Å from their images", "formation energy, eV per atom": {"r²SCAN": -0.95, "PBEsol": -0.88, "RPBE": -0.61, "optB86b-vdW": -0.95}, "r²SCAN mean Bader charges, e": {"Ir": 1.86, "O": -0.93}, "r²SCAN chemical potentials, in eV from the pure elements'": {"Ir-rich": {"Ir": 0.0, "O": -1.43}, "O-rich": {"Ir": -2.86, "O": 0.0}}}, "values": {"migration barrier, eV": {"r²SCAN": 0.04, "PBEsol": 0.05, "RPBE": 0.02, "optB86b-vdW": 0.05}, "solution energy, eV": {"r²SCAN": -0.79, "PBEsol": -0.18, "RPBE": -0.27, "optB86b-vdW": -0.48}, "highest saddle over the guest's own element, eV": {"r²SCAN": -0.76, "PBEsol": -0.13, "RPBE": -0.26, "optB86b-vdW": -0.44}, "directions": "That barrier is for travel along [0 0 1] or any equivalent.", "migration barrier in all three dimensions, eV": {"r²SCAN": 2.25, "PBEsol": 2.07, "RPBE": 1.9, "optB86b-vdW": 2.02}, "agreement": "r²SCAN, PBEsol, RPBE and optB86b-vdW put the migration barrier from 0.02 to 0.05 eV."}, "rates": {"about": "Each is log₁₀ of a rate in s⁻¹, as ν exp(−E/kT) with that functional's energy. ν is 2 THz, the frequency in a sine-shaped well of the limiting hop's r²SCAN height, length and mass. That leaves out the entropy and the number of equivalent hops, which can add two or more decades, and an error of 0.1 eV is 0.75 decades at 400 °C. Where the barrier is under a few kT, this law doesn't hold.", "one interstitial's passages over the highest saddle": {"100 °C": {"r²SCAN": 11.8, "PBEsol": 11.6, "RPBE": 12.1, "optB86b-vdW": 11.7}, "400 °C": {"r²SCAN": 12.0, "PBEsol": 11.9, "RPBE": 12.2, "optB86b-vdW": 11.9}, "800 °C": {"r²SCAN": 12.1, "PBEsol": 12.1, "RPBE": 12.2, "optB86b-vdW": 12.1}}}, "the lowest form, in r²SCAN": {"form": "The guest lies off the sites, 1.63 Å from the nearest.", "guest's nearest atoms' distances, Å": {"O": [1.89, 1.89, 2.18, 2.18, 2.19, 2.19], "Ir": [2.42, 2.42]}, "guest's Bader charge, e": 1.73, "guest's Bader volume, Å³": 4.1, "guest's moment, μB": 0.0, "relaxation volume, Å³": 9.8, "atoms around the guest (x y z from it, Å)": "O 1.06 1.56 -0.01; O -1.07 -1.56 -0.01; O 1.33 -0.79 1.53; O -1.33 0.79 1.53; O -1.33 0.79 -1.54; O 1.33 -0.79 -1.54; Ir 2.42 0.02 -0.01; Ir -2.42 -0.02 -0.01; Ir -0.03 -2.31 1.59; Ir 0.03 2.31 1.59; Ir -0.03 -2.30 -1.60; Ir 0.03 2.31 -1.60; O 0.84 -3.13 -0.01; O -0.84 3.13 -0.01"}, "the highest saddle, in r²SCAN": {"on a hop in which": "the guest moves 1.6 Å", "guest's nearest atoms' distances, Å": {"O": [1.92, 1.92, 1.92, 1.92]}, "guest's Bader charge, e": 1.72, "guest's Bader volume, Å³": 4.1, "guest's moment, μB": 0.0, "relaxation volume, Å³": 11.0, "atoms around the guest (x y z from it, Å)": "O 0.95 1.47 0.79; O -0.95 -1.47 0.79; O 1.46 -0.94 -0.81; O -1.46 0.94 -0.81; Ir -2.38 0.01 0.80; Ir 2.38 -0.01 0.80; Ir 0.02 2.37 -0.83; Ir -0.02 -2.37 -0.83; O -1.41 0.87 2.35; O 1.41 -0.87 2.35; O -0.87 -1.41 -2.38; O 0.87 1.41 -2.38; Ir 0.00 -2.27 2.37; Ir 0.00 2.27 2.37; Ir -2.27 -0.01 -2.40; Ir 2.27 0.01 -2.40; O -0.84 3.16 0.78; O 0.84 -3.16 0.78; O -3.16 -0.84 -0.81; O 3.16 0.84 -0.81"}, "path": {"about": "Energies here are r²SCAN's with the quicker settings, over form A, which is the lowest with the final ones. These hops can be repeated without end, and each round advances the guest by 1.58 Å along [0 0 1] on average.", "forms": {"A": {"energy, eV": 0.0, "form": "The guest lies off the sites, 1.63 Å from the nearest."}}, "hops": [{"from": "A", "to": "A", "in which": "the guest moves 1.6 Å", "top, eV": 0.04}]}, "notes_on_the_results": {"doubts": ["The final run for another saddle fell 0.20 eV into another electronic or magnetic state, and the atoms weren't relaxed again.", "In at least one method the saddle hardly lies above the resting form, or lies below it, so that method's barrier is too small to resolve at these structures."]}, "run_times": ["r²SCAN relaxation of the perfect supercell, in our DFT code (144 atoms): 59 s on 16 vCPUs (AMD EPYC).", "r²SCAN single points at the full cutoff, on the fine mesh with a search for lower electronic states, and on the coarse mesh, in our DFT code (144 atoms): 539 s on 32 vCPUs (AMD EPYC).", "single points in PBEsol, RPBE, optB86b-vdW, in our DFT code (144 atoms): 159 s on 8 vCPUs (AMD EPYC).", "relaxations of a reference crystal or molecule in each functional, in our DFT code, 8 runs (1 to 6 atoms): 7 to 46 s each on 8 vCPUs (AMD EPYC, AMD EPYC 9755).", "a search for forms and paths with the learned potential PET-MAD-S 1.6, which only proposes structures (145 atoms): 814 s on 8 vCPUs (Intel Xeon).", "a stretch of the search for the lowest path, which is many r²SCAN relaxations and elastic bands, in our DFT code (145 atoms): 89 s on one H100.", "r²SCAN single points at the full cutoff, on the fine mesh with a search for lower electronic states, and on the coarse mesh, in our DFT code, 3 runs (145 atoms): 51 to 77 s each on one H100.", "single points in PBEsol, RPBE, optB86b-vdW, in our DFT code (145 atoms): 57 s on one H100."]}